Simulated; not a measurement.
{"formula": "Ni8RuSe8", "space_group": "Fm-3m", "property": "magnetic ground state among collinear orders", "method": {"name": "r²SCAN", "program": "dft", "known_error": "On metals of V to Ni other than oxides and halides in our tests, it told rightly whether a magnet has a net moment or is an antiferromagnet in 82 of 96, made strong magnets' net moments 14% too large on average, and gave moments to 13 of 22 that have no magnetic order. Its competing phases and elements may have used any of our builds. Put on one zero, their energies agreed within 0.13 meV per atom in nine of ten, but about one magnetic run in fifty ended in another state."}, "notes": ["The moments are spins alone, and a site's is that within a sphere whose radius is about 0.4 of its atom's shortest bond.", "The polarisation is averaged over about 0.1 eV."], "caution": "Some of these results are doubtful; see the notes after them.", "structure": {"cell": {"a": 10.445}, "sites": [["Ni", "32f", 0.3768, 0.3768, 0.3768], ["Ru", "4a", 0, 0, 0], ["Se", "8c", 0.25, 0.25, 0.25], ["Se", "24e", 0.2385, 0, 0]], "relaxed_in": "r²SCAN", "starting_structure": "a guess, made by putting other elements into another crystal's structure, and relaxing or resizing it with learned potentials"}, "values": {"magnetic_order": "ferromagnetic", "kind_of_order_is_decided_in_this_method": false, "net_moment_μB_per_formula_unit": 0.54, "magnetisation_T": 0.022, "site_moments_μB": {"Ni": 0.06}, "spin_polarisation_at_fermi_level_percent": 11, "list_of_orders": [{"order": "parallel spins (0.2 μB on Ni)", "energy_meV_per_magnetic_atom": 0}, {"order": "no moments", "energy_meV_per_magnetic_atom": 0.5}]}, "ground_state": {"method": "r²SCAN", "program": "dft", "energy_above_hull_meV_per_atom": 0}, "notes_on_the_results": {"notes": ["By their coarse meshes of k-points, the list's energies can be several meV off.", "The magnetic order is undecided, since the lowest states are too close to rank with confidence. One of them has no moments, and the values are for another. DFT often gives a metal weak moments that the real one lacks, so this one's may not be real.", "No state is clearly lower than this one, of those found from 21 collinear starts. The list's distances and energies, per Ni, are from rougher runs with fewer k-points, on the structure relaxed from parallel spins. With the full k-points, and relaxed only where that promised a gain, the best other state lies 0.1 meV per Ni higher. One rougher run, whose opposed spins are slight within the atomic spheres, ended 0.5 meV per Ni above parallel spins, and isn't counted among the other states."]}}